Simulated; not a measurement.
{"property": "cleavage", "host": "Ge", "host_structure": "diamond-cubic", "plane": "(1 1 1)", "series": ["The cleavage of diamond-cubic Ge", "The cleavage of diamond-cubic crystals on (1 1 1)"], "definition": "The work of separation is the energy to part the crystal at a cut, per unit area, and so is the sum of the two new faces' energies. The rigid one moves the two sides apart with no atom relaxed, and the traction is its slope with the opening. The cut is the one with the lowest relaxed work that was found in the plane's own cell, and the lowest work also counts any wider cell that was searched. Griffith's toughness is the stress intensity at which a sharp mode-I crack on this plane releases the lowest work, by anisotropic elasticity in plane strain. It is given as a range over the directions of the crack's front. It leaves out lattice trapping and plastic flow, so a ductile metal's real toughness is far higher. The z axis is the plane's normal, so a slab's upper face is (1 1 1).", "method": "r²SCAN in VASP 6.6.1 (a patched build), on 18 atoms that are 29.5 Å thick, in a cell of 4.02 × 4.02 Å at 60°, with about 12.5 Å of vacuum once they're apart. The learned potential PET-MAD ranked 3 cuts of the plane's own cell, and searched the lowest for other forms, in 36 relaxations from shakes and bursts of heat. It searched 1 doubled cell and the 2×2 one likewise, for reconstructions and stepped cuts, in 2248 more. r²SCAN then relaxed the starts that are listed, and every value and structure here is DFT's. No atom was added or removed, and a reconstruction of a longer period would be missed. Proposed forms in which a layer peels off, or a whole dense plane of a clean face slides onto other sites, were left out, since in a metastable crystal they begin another phase. The slab's middle, with 6 of its atoms, was held as in the crystal. The rest was relaxed on 36 k-points, and the energy is on 81 k-points, with Gaussian smearing of 0.1 eV and, where its faces differ, a dipole correction. A relaxation had that only if the slab has a gap and its two vacuum levels differ by over 1 eV. The closed cell has the same points in the plane, and its cut was opened by lengthening its third vector. All values are from plane waves to 600 eV and the PAW dataset Ge_d_GW. Stresses were corrected for the basis's Pulay stress. Moments, parallel on each face, were tried on the atoms that lose bonds, in the rigid cut and in any low slab with a gap under 0.6 eV. A magnetic state is given if it's over 4 meV lower, so where moments are just setting in, a traction can be too high by a few per cent of the peak. PBEsol and r²SCAN+rVV10 repeated the key energies, and the traction at r²SCAN's peak, as single points on its structures, strained to their own lattices, but for r²SCAN+rVV10, which is on r²SCAN's. HSE06 repeated the relaxed work on the unstrained structures and 16 k-points, with r²SCAN's change to the finer mesh added. The other functionals had the starting moments of r²SCAN's magnetic states, and tried no others. Bader's charges are from critic2. In Si's buckled faces they make the raised atoms positive, though those are usually held to take the electrons, so they aren't a measure of how the dangling bonds are filled. Neighbours are listed out to 3.00 Å, or to 1.22 times the nearest one's distance if that is more, and gaps are those on the k-mesh. There is no spin–orbit coupling, zero-point motion or temperature.", "known_errors": "On the cases calculated so far, the main method missed its check against published measurements, most of them taken from abstracts or at second hand: Griffith's toughness was off by 31% (0.18 MPa√m) at the median of 37 measured planes of brittle crystals, and too low in 25, and the order was right in 92% of the pairs whose measurements differ by over 30%. The plane of lowest toughness was one that is seen to cleave most readily in 36 of 47 crystals. In a sample of planes, a finer k-mesh or a thicker slab moved the work by under 1%, but by 3% where a face reconstructs deeply. Single points in a second code, our DFT code, on the same structures gave most works within 2%, and all within about 4%. With dispersion a slab still attracts its images: twice the vacuum raised such functionals' works by up to 0.013 J/m², which is 3% of a layered crystal's. A harder search of the wider cells was then added wherever a wider form competes, except in metallic elements, but such a plane may have a still lower one. The traction is that of the cut of the lowest rigid work, and on the learned potential another cut's peak is over 10% lower in 4% of planes.", "rigid_work_of_separation_J_per_m2": {"r2SCAN": 2.47, "PBEsol": 2.46, "r2SCAN+rVV10": 2.74}, "relaxed_work_of_separation_J_per_m2": {"r2SCAN": 2.45, "PBEsol": 2.45, "r2SCAN+rVV10": 2.72, "HSE06": 2.5}, "relaxed_work_of_separation_in_a_wider_cell_J_per_m2": {"r2SCAN": 2.26, "PBEsol": 2.06, "r2SCAN+rVV10": 2.53, "HSE06": 2.25}, "agreement_on_the_lowest_work": "The methods span 0.47 J/m², or 21% of their mean size.", "peak_traction_GPa": {"r2SCAN": 16.9, "PBEsol": 16.4, "r2SCAN+rVV10": 17.8}, "agreement_on_the_traction": "The methods span 1.4 GPa, or 8% of their mean size.", "opening_at_the_peak_r2SCAN_ang": 0.6, "Griffith_toughness_r2SCAN_MPa_sqrt_m": [0.56, 0.56], "stiffness_along_the_normal_r2SCAN_GPa": 160, "cut": {"bonds_broken_in_the_cell": "1 Ge–Ge of 2.46 Å", "outermost_atoms": "1 Ge on both faces", "gap_between_its_atomic_planes_ang": 2.46, "bonds_broken_per_nm2": 7.2, "rigid_work_per_broken_bond_r2SCAN_eV": 2.16}, "perfect_crystal_r2SCAN": {"space_group": "Fd-3m (227)", "conventional_cell_to_which_the_indices_refer": {"a_ang": 5.681}, "gap_eV": 0.31, "atoms": [{"element": "Ge", "neighbours_ang": "4 Ge at 2.460", "bader_charge_e": 0.0}]}, "rigid_opening_r2SCAN": {"columns": ["opening_ang", "energy_J_per_m2", "traction_GPa", "gap_eV", "largest_moment_muB"], "rows": ["0 | 0.0 | 0.06 | 0.31 | –", "0.15 | 0.08 | 8.12 | 0.24 | –", "0.3 | 0.265 | 14.3 | 0.18 | –", "0.45 | 0.501 | 16.5 | 0.12 | –", "0.6 | 0.756 | 16.9 | 0.06 | –", "0.8 | 1.094 | 16.5 | 0.0 | –", "1.05 | 1.483 | 14.4 | 0.0 | –", "1.4 | 1.929 | 10.7 | 0.0 | –", "1.9 | 2.261 | 3.97 | 0.0 | 0.23", "2.6 | 2.412 | 0.97 | 0.0 | 0.27", "3.6 | 2.459 | 0.21 | 0.0 | 0.28", "apart | 2.473 | – | 0.0 | 0.28"]}, "starts_on_the_coarser_mesh_r2SCAN": [{"start": "the rigid cut", "work_J_per_m2": 2.66}, {"start": "a trial of moments", "work_J_per_m2": 2.45, "ended": "as the one given"}, {"start": "a shake of the best", "work_J_per_m2": 2.45}, {"start": "the potential's lowest", "cells": 2, "work_J_per_m2": 2.35}, {"start": "the potential's lowest", "cells": 4, "cut": "another, which is stepped", "work_J_per_m2": 2.39}, {"start": "a shake of the best", "cells": 2, "work_J_per_m2": 2.26, "ended": "as the one given"}], "relaxed_slab_r2SCAN": {"slab_gap_eV": 0.0, "work_function_eV": 4.53, "moment_muB_per_cell": 1.79, "outermost_atoms_of_either_face": [{"element": "Ge", "depth_ang": 0.0, "moved_outwards_ang": -0.01, "moved_sideways_ang": 0.0, "neighbours_ang": "3 Ge at 2.445", "bader_charge_e": 0.01, "moment_muB": 0.27}, {"element": "Ge", "depth_ang": 0.77, "moved_outwards_ang": 0.04, "moved_sideways_ang": 0.0, "neighbours_ang": "3 Ge at 2.445, 1 Ge at 2.497", "bader_charge_e": -0.02, "moment_muB": 0.03}], "structure": {"cell_ang": [[4.017, 0.0, 0.0], [2.009, 3.479, 0.0], [0.0, 0.0, 39.6]], "atoms_ang": ["Ge 2.009 1.160 6.259", "Ge 4.017 2.319 7.032", "Ge 4.017 2.319 9.529", "Ge 6.026 3.479 10.342", "Ge 6.026 3.479 12.811", "Ge 8.034 4.638 13.628", "Ge 8.034 4.638 16.090", "Ge 10.043 5.798 16.910", "Ge 10.043 5.798 19.370", "Ge 12.051 6.958 20.190", "Ge 12.051 6.958 22.649", "Ge 14.060 8.117 23.469", "Ge 14.060 8.117 25.931", "Ge 16.068 9.277 26.748", "Ge 16.068 9.277 29.217", "Ge 18.077 10.437 30.030", "Ge 18.077 10.437 32.527", "Ge 20.085 11.596 33.300"]}}, "slab_in_the_wider_cell_r2SCAN": {"cell": "4.02 × 6.96 Å", "sort": "a reconstruction of the same cut", "slab_gap_eV": 0.0, "work_function_eV": 4.66, "outermost_atoms_of_the_upper_face": [{"element": "Ge", "depth_ang": 0.0, "neighbours_ang": "2 Ge at 2.439, 1 Ge at 2.513", "bader_charge_e": 0.04}, {"element": "Ge", "depth_ang": 0.81, "neighbours_ang": "3 Ge at 2.438", "bader_charge_e": 0.0}, {"element": "Ge", "depth_ang": 1.47, "neighbours_ang": "1 Ge at 2.436, 2 Ge at 2.484, 1 Ge at 2.569", "bader_charge_e": -0.02}, {"element": "Ge", "depth_ang": 1.48, "neighbours_ang": "1 Ge at 2.467, 2 Ge at 2.484, 1 Ge at 2.513", "bader_charge_e": 0.02}], "outermost_atoms_of_the_lower_face": [{"element": "Ge", "depth_ang": 0.0, "neighbours_ang": "2 Ge at 2.440, 1 Ge at 2.512", "bader_charge_e": 0.04}, {"element": "Ge", "depth_ang": 0.81, "neighbours_ang": "3 Ge at 2.438", "bader_charge_e": 0.0}, {"element": "Ge", "depth_ang": 1.47, "neighbours_ang": "1 Ge at 2.433, 2 Ge at 2.483, 1 Ge at 2.568", "bader_charge_e": -0.02}, {"element": "Ge", "depth_ang": 1.47, "neighbours_ang": "1 Ge at 2.465, 2 Ge at 2.483, 1 Ge at 2.512", "bader_charge_e": 0.02}], "structure": {"cell_ang": [[4.017, 0.0, 0.0], [0.0, 6.958, 0.0], [0.0, 0.0, 39.6]], "atoms_ang": ["Ge 2.059 0.011 7.177", "Ge 4.067 1.471 7.186", "Ge 4.063 2.247 9.525", "Ge 6.070 3.505 10.205", "Ge 6.045 3.495 12.723", "Ge 8.051 4.612 13.629", "Ge 8.034 4.639 16.090", "Ge 10.042 5.798 16.910", "Ge 10.042 5.798 19.370", "Ge 12.051 6.958 20.190", "Ge 12.051 6.958 22.649", "Ge 14.059 8.117 23.469", "Ge 14.044 8.093 25.927", "Ge 16.051 9.295 26.654", "Ge 16.024 9.282 29.068", "Ge 18.030 10.316 30.045", "Ge 18.016 11.623 33.061", "Ge 20.025 12.747 33.869", "Ge 4.070 3.504 5.711", "Ge 6.078 4.624 6.525", "Ge 6.071 5.926 9.524", "Ge 8.078 6.960 10.498", "Ge 8.053 6.945 12.909", "Ge 10.059 8.146 13.634", "Ge 10.042 8.117 16.090", "Ge 12.051 9.277 16.910", "Ge 12.051 9.277 19.370", "Ge 14.059 10.437 20.190", "Ge 14.059 10.437 22.649", "Ge 16.068 11.596 23.469", "Ge 16.054 11.630 25.934", "Ge 18.060 12.745 26.846", "Ge 18.034 12.737 29.367", "Ge 20.041 13.997 30.046", "Ge 20.032 14.776 32.386", "Ge 22.040 16.237 32.396"]}}, "run_times": ["r²SCAN relaxation of the crystal, in VASP (2 atoms): 154 s on 16 vCPUs (AMD EPYC).", "a search of cuts and their faces on the learned potential PET-MAD (18 atoms): 100 s on 16 vCPUs (AMD EPYC).", "r²SCAN relaxation of a slab, in VASP, 2 runs (18 atoms): 1,130 to 1,654 s each on 16 vCPUs (AMD EPYC, Intel Xeon).", "r²SCAN relaxation of a slab, from a shake, in VASP (18 atoms): 5,480 s on 16 vCPUs (AMD EPYC).", "r²SCAN single point of the closed cell, in VASP, 2 runs (18 atoms): 78 to 210 s each on 16 vCPUs (AMD EPYC).", "r²SCAN single point of a slab, in VASP, 3 runs (18 atoms): 438 to 1,620 s each on 16 vCPUs (AMD EPYC).", "r²SCAN single point of a partly opened cut, in VASP, 10 runs (18 atoms): 456 to 1,778 s each on 16 vCPUs (AMD EPYC, Intel Xeon).", "PBEsol relaxation of the crystal, in VASP (2 atoms): 26 s on 16 vCPUs (AMD EPYC).", "PBEsol single point of the closed cell, in VASP (18 atoms): 85 s on 16 vCPUs (AMD EPYC).", "PBEsol single point of a slab, in VASP, 4 runs (18 atoms): 280 to 786 s each on 16 vCPUs (AMD EPYC, Intel Xeon).", "PBEsol single point of a partly opened cut, in VASP (18 atoms): 170 s on 16 vCPUs (AMD EPYC).", "r²SCAN+rVV10 single point of the closed cell, in VASP (18 atoms): 222 s on 16 vCPUs (AMD EPYC).", "r²SCAN+rVV10 single point of a slab, in VASP, 2 runs (18 atoms): 834 to 859 s each on 16 vCPUs (AMD EPYC, Intel Xeon).", "r²SCAN+rVV10 single point of a partly opened cut, in VASP (18 atoms): 643 s on 16 vCPUs (AMD EPYC).", "HSE06 single point of the closed cell, in VASP (18 atoms): 2,333 s on 32 vCPUs (AMD EPYC).", "HSE06 single point of a slab, in VASP, 3 runs (18 to 36 atoms): 11,943 to 24,056 s each on 32 vCPUs (AMD EPYC, Intel Xeon).", "a search of faces in a wider cell on the learned potential PET-MAD, 4 runs (36 to 72 atoms): 603 to 4,939 s each on 16 vCPUs (AMD EPYC).", "r²SCAN relaxation of a slab, in VASP, 6 runs (36 to 72 atoms): 1,624 to 20,671 s each on 32 vCPUs (AMD EPYC, Intel Xeon).", "r²SCAN trial of moments, in VASP, 4 runs (36 to 72 atoms): 3,189 to 14,246 s each on 32 vCPUs (AMD EPYC, Intel Xeon).", "r²SCAN relaxation of a slab, from a shake, in VASP (36 atoms): 6,068 s on 32 vCPUs (Intel Xeon).", "r²SCAN single point of a slab, in VASP, 4 runs (36 atoms): 607 to 5,437 s each on 32 vCPUs (AMD EPYC, Intel Xeon).", "PBEsol single point of a slab, in VASP, 3 runs (36 atoms): 1,932 to 3,498 s each on 32 vCPUs (AMD EPYC).", "r²SCAN+rVV10 single point of a slab, in VASP, 2 runs (36 atoms): 2,319 to 3,840 s each on 32 vCPUs (AMD EPYC).", "a single point, in VASP, with no result as it passed its time limit: 36,004 s on 32 vCPUs (AMD EPYC).", "r²SCAN phonons and stiffness of the unstrained crystal, in VASP (32 atoms): 3,230 s on 32 vCPUs (AMD EPYC)."]}